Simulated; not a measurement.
{"series": "Local modes of C_Ge–H_i in germanium, by charge", "what_changes": "the charge", "about": "These values are gathered from the members' own records, and the series may have further members that aren't given here. A pair of members is compared in the methods that have both. The methods disagree on it if two put it in opposite orders, each by more than any stated margin, and it's otherwise too close to tell if one is within that margin. Signs are counted likewise. A percentage is null where the mean size is within the margin. Agreement between methods doesn't show that they're right.", "quantities": [{"quantity": "the harmonic wavenumber of the highest local vibrational mode of the defect's light atoms and their neighbours, in cm⁻¹", "methods_and_checks": ["Plane-wave PAW DFT in VASP, by finite displacements, in cells of 64 to 224 sites. Each method relaxes the defect itself, on one fixed lattice. A mode counts as local only outside the host's phonon bands, so a defect with none may still vibrate faster than one whose mode lies in a gap between them. Another method's value is for the mode that is highest in r²SCAN, though it may not be that method's own highest. It's r²SCAN's value times their ratio, which may be from a smaller cell or fewer k-points. A small v is a vacancy. For modes of H, r²SCAN passed a check against 43 measured lines, mostly stretches, in Si, Ge, III–V and II–VI compounds and oxides. Taking the anharmonic fundamental where one is given, it was 3.3% off on average and 12% at worst, and its changes between defects in one host were 15% off, with the right sign in all 61 that were over 3%. Ten of those stretches have only a harmonic value, which was 5% too high on average. With the same anharmonic shifts, HSE06 was about 4% off (mostly too high), PBEsol 6% (mostly too low) and RPBE 3%."], "members": [{"member": "-1", "note": "In r²SCAN it lies 882% above the host's phonon bands. The light atom with the largest share is H (93%), which is nearest to C at 1.10 Å.", "r²SCAN": 2913.0, "HSE06": 2919.0, "PBEsol": 2762.0, "RPBE": 2828.0}, {"member": "0", "note": "In r²SCAN it lies 804% above the host's phonon bands. The light atom with the largest share is H (92%), which is nearest to C at 1.11 Å.", "r²SCAN": 2684.0, "HSE06": 2785.0, "PBEsol": 2595.0, "RPBE": 2650.0}], "agreement": {"margin": 10.0, "all methods": {"on_each_member's_sign": {"agree": 2, "disagree": 0}, "on_each_pair's_order": {"agree": 1, "disagree": 0}}, "HSE06 against r²SCAN": {"on_each_member's_sign": {"agree": 2, "disagree": 0}, "on_each_pair's_order": {"agree": 1, "disagree": 0}, "mean_difference": 53.5, "mean_absolute_difference_as_percent_of_the_mean_size": 1.9, "mean_absolute_difference_in_changes_between_members_as_percent_of_their_mean_size": 41.5}, "PBEsol against r²SCAN": {"on_each_member's_sign": {"agree": 2, "disagree": 0}, "on_each_pair's_order": {"agree": 1, "disagree": 0}, "mean_difference": -120.0, "mean_absolute_difference_as_percent_of_the_mean_size": 4.3, "mean_absolute_difference_in_changes_between_members_as_percent_of_their_mean_size": 27.1}, "RPBE against r²SCAN": {"on_each_member's_sign": {"agree": 2, "disagree": 0}, "on_each_pair's_order": {"agree": 1, "disagree": 0}, "mean_difference": -59.5, "mean_absolute_difference_as_percent_of_the_mean_size": 2.1, "mean_absolute_difference_in_changes_between_members_as_percent_of_their_mean_size": 22.3}}}]}